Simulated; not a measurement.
{"series": "added X (1.2 per nm², or 1/8 for each (1×1) cell of the unreconstructed face), on bare ZrN(100)", "what_changes": "the halogen X", "about": "These values are gathered from the members' own records, and the series may have further members that aren't given here. A pair of members is compared in the methods that have both. The methods disagree on it if two put it in opposite orders, each by more than any stated margin, and it's otherwise too close to tell if one is within that margin. Signs are counted likewise. A percentage is null where the mean size is within the margin. Agreement between methods doesn't show that they're right.", "quantities": [{"quantity": "the mean energy of 1/2 X₂(g) → X(surface), in eV", "methods_and_checks": ["r²SCAN+rVV10, on the lowest structures that a search on learned potentials and DFT's relaxations found. A mean or a change counts from the starting surface. RPBE and rev-vdW-DF2 are single points on the r²SCAN+rVV10 structures and lattice, and of those only rev-vdW-DF2 has dispersion. The cell keeps the untreated lattice, so a modified layer can be strained. Energies have no zero-point, thermal or spin–orbit terms, and none is a barrier. These values haven't been checked against measurements."], "members": [{"member": "F", "note": "The added atoms lie on the surface, and break none of its back bonds.", "r²SCAN+rVV10": -5.27, "RPBE": -4.74, "rev-vdW-DF2": -4.92}, {"member": "Cl", "note": "The added atoms lie on the surface, and break none of its back bonds.", "r²SCAN+rVV10": -3.54, "RPBE": -2.94, "rev-vdW-DF2": -3.15}, {"member": "Br", "note": "The added atoms lie on the surface, and break none of its back bonds.", "r²SCAN+rVV10": -3.23, "RPBE": -2.59, "rev-vdW-DF2": -2.84}, {"member": "I", "note": "The added atoms lie on the surface, and break none of its back bonds.", "r²SCAN+rVV10": -2.82, "RPBE": -2.15, "rev-vdW-DF2": -2.44}], "agreement": {"margin": 0.03, "all methods": {"on_each_member's_sign": {"agree": 4, "disagree": 0}, "on_each_pair's_order": {"agree": 6, "disagree": 0}}, "RPBE against r²SCAN+rVV10": {"on_each_member's_sign": {"agree": 4, "disagree": 0}, "on_each_pair's_order": {"agree": 6, "disagree": 0}, "mean_difference": 0.61, "mean_absolute_difference_as_percent_of_the_mean_size": 16.4, "mean_absolute_difference_in_changes_between_members_as_percent_of_their_mean_size": 6.0}, "rev-vdW-DF2 against r²SCAN+rVV10": {"on_each_member's_sign": {"agree": 4, "disagree": 0}, "on_each_pair's_order": {"agree": 6, "disagree": 0}, "mean_difference": 0.377, "mean_absolute_difference_as_percent_of_the_mean_size": 10.2, "mean_absolute_difference_in_changes_between_members_as_percent_of_their_mean_size": 1.7}}}, {"quantity": "the change of the work function, in eV", "methods_and_checks": ["r²SCAN+rVV10, on the lowest structures that a search on learned potentials and DFT's relaxations found. A mean or a change counts from the starting surface. RPBE and rev-vdW-DF2 are single points on the r²SCAN+rVV10 structures and lattice, and of those only rev-vdW-DF2 has dispersion. The cell keeps the untreated lattice, so a modified layer can be strained. Energies have no zero-point, thermal or spin–orbit terms, and none is a barrier. These values haven't been checked against measurements."], "members": [{"member": "F", "r²SCAN+rVV10": 0.71, "RPBE": 0.76, "rev-vdW-DF2": 0.67}, {"member": "Cl", "r²SCAN+rVV10": 1.18, "RPBE": 1.24, "rev-vdW-DF2": 1.09}, {"member": "Br", "r²SCAN+rVV10": 1.32, "RPBE": 1.38, "rev-vdW-DF2": 1.22}, {"member": "I", "r²SCAN+rVV10": 1.52, "RPBE": 1.57, "rev-vdW-DF2": 1.38}], "agreement": {"margin": 0.03, "all methods": {"on_each_member's_sign": {"agree": 4, "disagree": 0}, "on_each_pair's_order": {"agree": 6, "disagree": 0}}, "RPBE against r²SCAN+rVV10": {"on_each_member's_sign": {"agree": 4, "disagree": 0}, "on_each_pair's_order": {"agree": 6, "disagree": 0}, "mean_difference": 0.055, "mean_absolute_difference_as_percent_of_the_mean_size": 4.7, "mean_absolute_difference_in_changes_between_members_as_percent_of_their_mean_size": 1.6}, "rev-vdW-DF2 against r²SCAN+rVV10": {"on_each_member's_sign": {"agree": 4, "disagree": 0}, "on_each_pair's_order": {"agree": 6, "disagree": 0}, "mean_difference": -0.0925, "mean_absolute_difference_as_percent_of_the_mean_size": 7.8, "mean_absolute_difference_in_changes_between_members_as_percent_of_their_mean_size": 12.1}}}, {"quantity": "the energy to take off ZrX(g), in eV", "methods_and_checks": ["r²SCAN+rVV10. Each value is one local removal from the lowest structure that a search found, with ligands from within 5 Å. What stays behind was only relaxed, so a value is an upper bound, and can jump by several eV between members with the atom that was within reach and how well its hole heals. All the methods share those structures, so their agreement doesn't make such a jump a trend in etching. None has been checked against a measurement. RPBE and rev-vdW-DF2 are single points on the r²SCAN+rVV10 structures and lattice, and of those only rev-vdW-DF2 has dispersion. The cell keeps the untreated lattice, so a modified layer can be strained. Energies have no zero-point, thermal or spin–orbit terms, and none is a barrier."], "members": [{"member": "F", "note": "Bonds cut: 5 Zr–N. It had 1 of its 1 ligand already.", "r²SCAN+rVV10": 8.49, "RPBE": 7.51, "rev-vdW-DF2": 8.66}, {"member": "Cl", "note": "Bonds cut: 5 Zr–N. It had 1 of its 1 ligand already.", "r²SCAN+rVV10": 8.7, "RPBE": 7.66, "rev-vdW-DF2": 8.99}, {"member": "Br", "note": "Bonds cut: 5 Zr–N. It had 1 of its 1 ligand already.", "r²SCAN+rVV10": 8.78, "RPBE": 7.71, "rev-vdW-DF2": 9.08}, {"member": "I", "note": "Bonds cut: 5 Zr–N. It had 1 of its 1 ligand already.", "r²SCAN+rVV10": 8.92, "RPBE": 7.8, "rev-vdW-DF2": 9.21}], "agreement": {"margin": 0.03, "all methods": {"on_each_member's_sign": {"agree": 4, "disagree": 0}, "on_each_pair's_order": {"agree": 6, "disagree": 0}}, "RPBE against r²SCAN+rVV10": {"on_each_member's_sign": {"agree": 4, "disagree": 0}, "on_each_pair's_order": {"agree": 6, "disagree": 0}, "mean_difference": -1.05, "mean_absolute_difference_as_percent_of_the_mean_size": 12.1, "mean_absolute_difference_in_changes_between_members_as_percent_of_their_mean_size": 32.8}, "rev-vdW-DF2 against r²SCAN+rVV10": {"on_each_member's_sign": {"agree": 4, "disagree": 0}, "on_each_pair's_order": {"agree": 6, "disagree": 0}, "mean_difference": 0.263, "mean_absolute_difference_as_percent_of_the_mean_size": 3.0, "mean_absolute_difference_in_changes_between_members_as_percent_of_their_mean_size": 28.5}}}]}